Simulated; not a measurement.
{"reaction": "RhClF2 + HF → RhF3 + HCl", "what": "Protolysis in the gas: the F of HF takes the place of Cl on Rh, and that leaves with its H.", "about": "One reaction of two uncharged molecules in the gas. The first is a precursor for atomic layer or chemical vapour deposition, a fragment of one or the product of its earlier exchanges, and the other a co-reactant, etchant, by-product or radical that it may meet. Such reactions run where doses overlap, and are only analogues of those on a surface. The reaction was listed by rule, so the same pair may react faster in another way, and its molecules may never have been made. Each is taken as a monomer, though some, such as BH3 and many of Al's, dimerise. Formulas show which atoms are joined, and no multiple bonds.", "method": {"program": "PySCF 2.15.1, in Gaussian basis sets with density fitting. Elements beyond Kr have scalar-relativistic core potentials, and lighter ones no relativity.", "search": "The learned potential OrbMol-v2 searched each molecule's shapes, conformers and spins. It sought the path from random guesses with the bonds half made, and by drawing the free molecules together, and followed each saddle down on both sides. Isomers of one complex are taken to interconvert freely.", "structures": "The lowest few forms of each molecule and the lowest path's saddles were relaxed in ωB97X-D3(BJ), in def2-TZVP with def2-SVP on C and H. So were that path's intermediates, and the reactants' complex and the deepest one where the potential binds them by over 34 kJ/mol, in one whole spin. That functional also gave the harmonic vibrations (by finite differences), the dipoles, the Mayer bond orders and the Hirshfeld charges, whose free atoms are spherical, spin-restricted Hartree–Fock ones.", "energies": "Single points on those structures in def2-TZVPD, with no counterpoise correction. ωB97M-V is the main method, and each molecule has the spin that is lowest in it. Open shells are unrestricted, and so is a singlet saddle, pair's complex or molecule with a partly filled d shell, where ωB97X-D3(BJ) finds that lower. Those states were tested for stability only in that functional, from which the others start. The d⁰ molecules of Cr, Ru and Os were tested too, unless a doubt says otherwise, but are taken as open shells only where all four functionals prefer that by 8 kJ/mol or more, since exact exchange favours it. Other singlet molecules are restricted and untested. r²SCAN has no exact exchange, and usually puts barriers too low. Spin–orbit coupling is left out, but for the levels of free O, OH and halogen atoms, which are from separate first-order PBE0 runs in our DFT code.", "CCSD(T)": "On restricted Hartree–Fock orbitals with a frozen core, in def2-TZVPP, plus MP2's change on going to def2-QZVPP. It isn't extrapolated to a complete basis. Transition metals' outer s and p shells, and the d shells of Ga to Br and In to I, are correlated in these valence bases with no counterpoise correction, which overbinds their saddles and complexes (by up to 26 kJ/mol, or 39%, in a few tests in MP2).", "thermal_terms": "Ideal gases at 1 bar, of rigid rotors with unscaled harmonic vibrations, each in one conformer. The entropy of modes under about 100 cm⁻¹ is damped by Grimme's formula. All the methods share these terms.", "rates": "Transition-state theory from the free reactants over each saddle, with Eckart's tunnelling. That is in series with their meeting, as hard spheres 5 Å across, and with the products' parting, by detailed balance with such a meeting (or for a single product, with its falling apart at kT/h). They're forward rates, in the limit of high pressure, with any complex in a steady state. An error of 10 kJ/mol changes one eightfold at 300 °C. The shared entropies' error can be tenfold too, and isn't in the spread."}, "known_errors": ["Against measurements on small molecules, ωB97M-V missed three of our five marks. Its reaction enthalpies are off by 7 kJ/mol on average (8%) in 27 cases with no transition metal, which passed, and by 20 (24%) in 14 with one, which missed. Its 16 rates of abstraction are off threefold on average, which passed. Its 12 other rates are off twentyfold, and their changes between like cases by 106%, which missed. The worst are its only two of transition metals: Ti(NMe2)4 with NH3 is ten million times too slow, for no known reason, and Fe(CO)4 with H2, which changes spin, 20,000 times too fast. Its 20 activation energies are off by 7 kJ/mol (42%), which missed. In that order CCSD(T), which lacks that Ti case, is off by 6%, 16%, elevenfold, eightfold and 21%. Four more cases have no calculated rate. Nearly all the rates are of silanes and germanes, and none is of Mo, W, Ru, Rh or Ir, nor of an exchange between centres, a silylation, an addition to an oxo or a transfer of O.", "In 47 random cases with a rate, most of them small, a separate search from other random starts gave one over ten times higher in 1 (2%), by 300,000 times, and over ten times lower in 2.", "DFT refines only the potential's lowest saddle for a stage, unless that fails. "], "molecules": {"RhClF2": {"spin": "triplet", "other_spins_over_it_kJ_mol": {"singlet, as one determinant that mixes spins (⟨S²⟩ is 1.00 in ωB97M-V), so the pure spin's gap can be twice this": {"ωB97M-V": 35.9, "PW6B95-D3(BJ)": 31.7, "PBE0-D3(BJ)": 32.9, "r²SCAN-D4": 34.9}}, "reacting_bonds": ["Rh–Cl 2.18 Å, order 1.10"], "charges_e": ["Rh +0.65"], "dipole_D": 1.71, "symmetry_number": 2}, "HF": {"spin": "singlet", "reacting_bonds": ["H–F 0.93 Å, order 0.97"], "dipole_D": 1.9, "symmetry_number": 1}, "RhF3": {"spin": "triplet", "other_spins_over_it_kJ_mol": {"singlet": {"ωB97M-V": 29.6, "PW6B95-D3(BJ)": 39.1, "PBE0-D3(BJ)": 49.6, "r²SCAN-D4": 60.9}}, "reacting_bonds": ["Rh–F 1.81 Å, order 0.85"], "charges_e": ["Rh +0.75"], "dipole_D": 2.52, "symmetry_number": 2}, "HCl": {"spin": "singlet", "reacting_bonds": ["H–Cl 1.28 Å, order 0.99"], "dipole_D": 1.26, "symmetry_number": 1}}, "reaction_enthalpy_at_298_K_kJ_mol": {"ωB97M-V": 80.7, "PW6B95-D3(BJ)": 88.4, "PBE0-D3(BJ)": 89.7, "r²SCAN-D4": 80.0, "CCSD(T)": 90.8, "range": "10.8 kJ/mol, 13% of their mean size", "signs": "agree"}, "of_which_zero_point_kJ_mol": -5.4, "reaction_entropy_at_298_K_J_mol_K": 6.3, "ωB97M-V_reaction_free_energy_at_1_bar_kJ_mol": {"100 °C": 78.5, "200 °C": 78.1, "300 °C": 77.8, "400 °C": 77.5}, "paths": [{"whole_spin": "triplet", "tries": 64, "path": "The lowest found. A lower one may exist.", "stages": [{"no_barrier": "On the potential the free products can fall together into the reactants' complex with no barrier. ωB97X-D3(BJ) single points at 22 places on that approach, from +5 to -113 kJ/mol over those molecules in their lowest spins, show none over 4 kJ/mol, though one between two of them wouldn't show, and that functional and basis tend to bind more than ωB97M-V does."}], "lowest_complexes_found": [{"what": "the reactants' complex", "enthalpy_over_the_free_reactants_at_298_K_kJ_mol": {"ωB97M-V": -54.3, "PW6B95-D3(BJ)": -48.3, "PBE0-D3(BJ)": -47.4, "r²SCAN-D4": -58.1, "range": "10.7 kJ/mol, 21% of their mean size", "signs": "agree"}, "entropy_at_298_K_J_mol_K": -121.0, "parting": ["Rh–Cl 2.18 Å, order 1.10", "H–F 0.94 Å, order 0.90"], "forming": ["Rh–F 2.29 Å, order 0.20", "H–Cl 4.58 Å, order 0.00"], "charge_on_the_first_reactants_atoms_e": -0.12, "spin_on_them": 2.0}]}], "rates": {"no_saddle": "The methods enter only by the reaction's free energy, so their agreement says nothing of the rate's error.", "°C": [100, 200, 300, 400], "log10_rate_constant_cm3_per_molecule_and_s": {"ωB97M-V": [-20.4, -18.0, -16.4, -15.3], "PW6B95-D3(BJ)": [-21.5, -18.8, -17.1, -15.9], "PBE0-D3(BJ)": [-21.6, -19.0, -17.2, -16.0], "r²SCAN-D4": [-20.3, -17.9, -16.3, -15.2], "CCSD(T)": [-21.8, -19.1, -17.3, -16.1], "range": [1.5, 1.2, 1.0, 0.9]}, "ωB97M-V_log10_chance_per_collision": [-11.1, -8.7, -7.2, -6.1], "ωB97M-V_limited_at_300_°C_by": "the products' parting, so this is only a ceiling, and the need to line up can make the real rate far lower"}, "run_times": ["search over shapes, conformers and spins, with the learned potential OrbMol-v2, 4 runs (2 to 4 atoms): 10 to 23 s each on 4 vCPUs (AMD EPYC).", "ωB97X-D3(BJ) relaxations and vibrations, and single points in four functionals, in PySCF, 2 runs (4 atoms): 897 to 1,692 s each on 16 vCPUs (AMD EPYC).", "ωB97X-D3(BJ) relaxations and vibrations, and single points in four functionals, in PySCF, 2 runs (2 atoms): 8 to 10 s each on 4 vCPUs (AMD EPYC).", "search for a reaction's path, with the learned potential OrbMol-v2 (6 atoms): 108 s on 16 vCPUs (AMD EPYC).", "ωB97X-D3(BJ) single points along a path, in PySCF (6 atoms): 1,201 s on 8 vCPUs (AMD EPYC).", "ωB97X-D3(BJ) relaxation of a complex, its vibrations, and single points in four functionals, in PySCF (6 atoms): 1,868 s on 8 vCPUs (Intel Xeon).", "CCSD(T) in a triple-zeta basis, and MP2 in that and a quadruple-zeta one, in PySCF, 2 runs (4 atoms): 825 to 910 s each on 8 vCPUs (AMD EPYC).", "CCSD(T) in a triple-zeta basis, and MP2 in that and a quadruple-zeta one, in PySCF, 2 runs (2 atoms): 4 s each on 4 vCPUs (AMD EPYC)."]}